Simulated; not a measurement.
{"series": "Selective deposition: each precursor on a layer of triazole [1,2,4-triazole] on bare Ru(0001)", "what_changes": "the precursor", "about": "These values are gathered from the members' own records, and the series may have further members that aren't given here. A pair of members is compared in the methods that have both. The methods disagree on it if two put it in opposite orders, each by more than any stated margin, and it's otherwise too close to tell if one is within that margin. Signs are counted likewise. A percentage is null where the mean size is within the margin. Agreement between methods doesn't show that they're right.", "quantities": [{"quantity": "the whole precursor's adsorption energy on the full layer, in eV", "methods_and_checks": ["Plane-wave PAW DFT on slabs in the DFT code. Learned potentials proposed the structures, r²SCAN+rVV10 converged them, and any other method is a single point on those. Energies have no zero-point terms. Each member has the fastest of its searched reactions, by transition-state theory at 250 °C and 10 Pa, so the sort can change along the series. A product can fall back until its by-product leaves, or until a further step uses it up, which is assumed to take a second. An H atom that splits off an arriving molecule on a metal is assumed not to return. The layer is one packing in a small periodic cell, on an ideal slab, and a missing molecule repeats in every cell. A real layer has a range of gaps, and boundaries and dirt, and can spread aside to make room. A co-reactant can also change it, as by hydrolysing a silane's remaining ligands. So these numbers don't say whether a real film grows. No barrier in a layer has been checked against a measurement. Forty cases on layers were searched again, from another seed and with twice the effort. In r²SCAN+rVV10, 76 bound states moved by 0.06 eV on average (5% of the binding), and three were lower by 0.2 to 0.9 eV. 126 reactions' tops moved by 0.15 eV (13% of their mean distance from the gas's level): 12 were lower by 0.2 to 1.3 eV, and 14 higher by 0.2 to 1.0. So the fastest rate at 250 °C moved over a hundredfold on 17 of 75 faces. Both searches share their potentials and their rules for sites, and can miss the same path. These are calculated steps on ideal slabs, and no forecast of whether or where a film grows, even where the methods agree. A rule that we built on such steps called 22 of 50 published cases of selective deposition rightly (44%), where always saying “no selectivity” gets 25."], "members": [{"member": "Hf(NMe₂)₄ [tetrakis(dimethylamido)hafnium]", "r²SCAN+rVV10": -0.94, "rev-vdW-DF2": -0.76, "optB88-vdW": -1.04}, {"member": "HfCl₄ [hafnium tetrachloride]", "r²SCAN+rVV10": -2.68, "rev-vdW-DF2": -2.16, "optB88-vdW": -2.34}, {"member": "HfCp(NMe₂)₃ [(cyclopentadienyl)tris(dimethylamido)hafnium]", "r²SCAN+rVV10": -0.98, "rev-vdW-DF2": -0.76, "optB88-vdW": -1.09}, {"member": "Ru(EtCp)₂ [bis(ethylcyclopentadienyl)ruthenium]", "r²SCAN+rVV10": -0.89, "rev-vdW-DF2": -0.71, "optB88-vdW": -0.96}, {"member": "RuO₄ [ruthenium tetroxide]", "r²SCAN+rVV10": -2.91, "rev-vdW-DF2": -2.24, "optB88-vdW": -2.46}]}, {"quantity": "the energy of the fastest reaction's top on the full layer, from the reactants, in eV"}, {"quantity": "the whole precursor's adsorption energy on the layer with one molecule missing, in eV", "methods_and_checks": ["Plane-wave PAW DFT on slabs in the DFT code. Learned potentials proposed the structures, r²SCAN+rVV10 converged them, and any other method is a single point on those. Energies have no zero-point terms. Each member has the fastest of its searched reactions, by transition-state theory at 250 °C and 10 Pa, so the sort can change along the series. A product can fall back until its by-product leaves, or until a further step uses it up, which is assumed to take a second. An H atom that splits off an arriving molecule on a metal is assumed not to return. The layer is one packing in a small periodic cell, on an ideal slab, and a missing molecule repeats in every cell. A real layer has a range of gaps, and boundaries and dirt, and can spread aside to make room. A co-reactant can also change it, as by hydrolysing a silane's remaining ligands. So these numbers don't say whether a real film grows. No barrier in a layer has been checked against a measurement. Forty cases on layers were searched again, from another seed and with twice the effort. In r²SCAN+rVV10, 76 bound states moved by 0.06 eV on average (5% of the binding), and three were lower by 0.2 to 0.9 eV. 126 reactions' tops moved by 0.15 eV (13% of their mean distance from the gas's level): 12 were lower by 0.2 to 1.3 eV, and 14 higher by 0.2 to 1.0. So the fastest rate at 250 °C moved over a hundredfold on 17 of 75 faces. Both searches share their potentials and their rules for sites, and can miss the same path. These are calculated steps on ideal slabs, and no forecast of whether or where a film grows, even where the methods agree. A rule that we built on such steps called 22 of 50 published cases of selective deposition rightly (44%), where always saying “no selectivity” gets 25."], "members": [{"member": "Hf(NMe₂)₄ [tetrakis(dimethylamido)hafnium]", "note": "It binds more strongly beyond a barrier to its entry.", "r²SCAN+rVV10": -1.06, "rev-vdW-DF2": -0.8, "optB88-vdW": -1.15}, {"member": "HfCl₄ [hafnium tetrachloride]", "r²SCAN+rVV10": -2.81, "rev-vdW-DF2": -2.28, "optB88-vdW": -2.33}, {"member": "HfCp(NMe₂)₃ [(cyclopentadienyl)tris(dimethylamido)hafnium]", "r²SCAN+rVV10": -1.34, "rev-vdW-DF2": -1.04, "optB88-vdW": -1.3}, {"member": "Ru(EtCp)₂ [bis(ethylcyclopentadienyl)ruthenium]", "r²SCAN+rVV10": -1.07, "rev-vdW-DF2": -0.88, "optB88-vdW": -1.21}, {"member": "RuO₄ [ruthenium tetroxide]", "r²SCAN+rVV10": -4.02, "rev-vdW-DF2": -3.44, "optB88-vdW": -3.64}]}, {"quantity": "the energy of the fastest reaction's top on the layer with one molecule missing, from the reactants, in eV"}]}